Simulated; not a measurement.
{"formula": "Y5Ru3Ga2", "space_group": "I2_13", "property": "plasma frequency and Fermi velocity", "method": {"name": "r²SCAN", "program": "The DFT code and BoltzTraP2 26.3.1", "known_error": "In our tests on 28 metals, its plasma frequencies missed the measured ones by 13% in the median and were mostly too high, most of all in the magnets Fe and FeSn, at 1.7 and 2.6 times the measured."}, "notes": ["BoltzTraP2 interpolated the bands from 76 irreducible k-points. The sums over the Fermi surface are at 300 K, without spin–orbit coupling. The plasma frequency is Drude's, unscreened. All electrons are taken to have one mean free path λ, which isn't calculated. Correlations that make electrons heavier are left out."], "values": {"plasma_frequency_eV": 1.87, "rms_fermi_velocity_1e5_m_per_s": 2.2, "resistivity_times_mean_free_path_1e-16_ohm_m2": 33.4}, "structure": {"cell": {"a": 9.581}, "sites": [["Y", "8a", 0.1083, 0.1083, 0.1083], ["Y", "12b", 0.4334, 0, 0.25], ["Ru", "12b", 0.8716, 0, 0.25], ["Ga", "8a", 0.2922, 0.2922, 0.2922]], "relaxed_in": "r²SCAN", "starting_structure": "a guess, made by putting other elements into another crystal's structure, and relaxing or resizing it with learned potentials"}, "ground_state": {"method": "r²SCAN", "program": "dft", "energy_above_hull_meV_per_atom": 0, "magnetic_order": "none"}, "notes_on_the_results": {"notes": ["On their own k-mesh, these sums have 0.60 states per eV and atom at the Fermi level."]}, "run_times": {"this_property": ["r²SCAN single point with band energies, 5 runs (20 atoms, 5×5×5 k-mesh): from 11 s (bands at 18 k-points) to 97 s (bands at 320 k-points) on 16 vCPUs, summing to 3.8 min.", "BoltzTraP2, band interpolation and Boltzmann transport, 3 runs (20 atoms): from 2 s (8 bands, 35 irreducible k-points) to 3 s (7 bands, 76 irreducible k-points) on 4 vCPUs (Intel Xeon), summing to 8 s.", "Together these used 61 vCPU-minutes."]}}